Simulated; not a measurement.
{"series": "Ordered monolayers: R–OH → RO* + ½ H₂; bare Rh(111); 4.02 molecules per nm²", "what_changes": "the tail", "about": "These values are gathered from the members' own records, and the series may have further members that aren't given here. A pair of members is compared in the methods that have both. The methods disagree on it if two put it in opposite orders, each by more than any stated margin, and it's otherwise too close to tell if one is within that margin. Signs are counted likewise. A percentage is null where the mean size is within the margin. Agreement between methods doesn't show that they're right.", "quantities": [{"quantity": "the energy of the equation, per molecule, in eV", "methods_and_checks": ["Plane-wave PAW DFT in VASP 6.6.1, at 0 K with no vibrations. rev-vdW-DF2 relaxed the structures, and r²SCAN+rVV10, optB88-vdW and BEEF-vdW are single points on those. These calculations missed our marks against measured monolayers, as their changes of work function are off by 69 to 87%, mostly too negative, and their energies are unchecked. A second, harder search of 55 random layers found a packing over 0.1 eV lower for 3 of them, by up to 0.3 eV (16%). It moved their changes of work function, which depend strongly on the packing, by about 0.14 eV (12%) on average, and by up to 1.6 eV."], "members": [{"member": "R = butyl", "rev-vdW-DF2": -0.62, "r²SCAN+rVV10": -0.77, "optB88-vdW": -0.78, "BEEF-vdW": -0.26}, {"member": "R = phenyl", "note": "A ring has leant over, and binds the metal through its own carbons, so its values are unlike an upright layer's, which in BEEF-vdW is often the lower.", "rev-vdW-DF2": -1.21, "r²SCAN+rVV10": -1.44, "optB88-vdW": -1.22, "BEEF-vdW": -0.42}, {"member": "R = octyl", "rev-vdW-DF2": -0.95, "r²SCAN+rVV10": -1.1, "optB88-vdW": -1.25, "BEEF-vdW": -0.56}, {"member": "R = dodecyl", "rev-vdW-DF2": -1.31, "r²SCAN+rVV10": -1.48, "optB88-vdW": -1.75, "BEEF-vdW": -0.81}, {"member": "R = octadecyl", "rev-vdW-DF2": -1.85, "r²SCAN+rVV10": -2.02, "optB88-vdW": -2.5, "BEEF-vdW": -1.25}], "agreement": {"margin": 0.1, "all methods": {"on_each_member's_sign": {"agree": 5, "disagree": 0}, "on_each_pair's_order": {"agree": 8, "disagree": 1, "too_close_to_tell": 1}}, "r²SCAN+rVV10 against rev-vdW-DF2": {"on_each_member's_sign": {"agree": 5, "disagree": 0}, "on_each_pair's_order": {"agree": 9, "disagree": 0, "too_close_to_tell": 1}, "mean_difference": -0.174, "mean_absolute_difference_as_percent_of_the_mean_size": 14.6, "mean_absolute_difference_in_changes_between_members_as_percent_of_their_mean_size": 6.4}, "optB88-vdW against rev-vdW-DF2": {"on_each_member's_sign": {"agree": 5, "disagree": 0}, "on_each_pair's_order": {"agree": 8, "disagree": 0, "too_close_to_tell": 2}, "mean_difference": -0.312, "mean_absolute_difference_as_percent_of_the_mean_size": 26.3, "mean_absolute_difference_in_changes_between_members_as_percent_of_their_mean_size": 55.3}, "BEEF-vdW against rev-vdW-DF2": {"on_each_member's_sign": {"agree": 5, "disagree": 0}, "on_each_pair's_order": {"agree": 8, "disagree": 1, "too_close_to_tell": 1}, "mean_difference": 0.528, "mean_absolute_difference_as_percent_of_the_mean_size": 44.4, "mean_absolute_difference_in_changes_between_members_as_percent_of_their_mean_size": 37.9}}}, {"quantity": "the change of work function, in eV", "methods_and_checks": ["Plane-wave PAW DFT in VASP 6.6.1, at 0 K with no vibrations. rev-vdW-DF2 relaxed the structures, and r²SCAN+rVV10, optB88-vdW and BEEF-vdW are single points on those. These calculations missed our marks against measured monolayers, as their changes of work function are off by 69 to 87%, mostly too negative, and their energies are unchecked. A second, harder search of 55 random layers found a packing over 0.1 eV lower for 3 of them, by up to 0.3 eV (16%). It moved their changes of work function, which depend strongly on the packing, by about 0.14 eV (12%) on average, and by up to 1.6 eV."], "members": [{"member": "R = butyl", "rev-vdW-DF2": -2.04, "r²SCAN+rVV10": -1.97, "optB88-vdW": -2.01, "BEEF-vdW": -1.86}, {"member": "R = phenyl", "note": "A ring has leant over, and binds the metal through its own carbons, so its values are unlike an upright layer's, which in BEEF-vdW is often the lower.", "rev-vdW-DF2": -0.91, "r²SCAN+rVV10": -0.78, "optB88-vdW": -0.84, "BEEF-vdW": -0.69}, {"member": "R = octyl", "rev-vdW-DF2": -2.03, "r²SCAN+rVV10": -1.95, "optB88-vdW": -1.99, "BEEF-vdW": -1.87}, {"member": "R = dodecyl", "rev-vdW-DF2": -2.05, "r²SCAN+rVV10": -1.97, "optB88-vdW": -2.02, "BEEF-vdW": -1.88}, {"member": "R = octadecyl", "rev-vdW-DF2": -2.04, "r²SCAN+rVV10": -1.97, "optB88-vdW": -2.01, "BEEF-vdW": -1.87}], "agreement": {"margin": 0.3, "all methods": {"on_each_member's_sign": {"agree": 5, "disagree": 0}, "on_each_pair's_order": {"agree": 4, "disagree": 0, "too_close_to_tell": 6}}, "r²SCAN+rVV10 against rev-vdW-DF2": {"on_each_member's_sign": {"agree": 5, "disagree": 0}, "on_each_pair's_order": {"agree": 4, "disagree": 0, "too_close_to_tell": 6}, "mean_difference": 0.086, "mean_absolute_difference_as_percent_of_the_mean_size": 4.7, "mean_absolute_difference_in_changes_between_members_as_percent_of_their_mean_size": 5.7}, "optB88-vdW against rev-vdW-DF2": {"on_each_member's_sign": {"agree": 5, "disagree": 0}, "on_each_pair's_order": {"agree": 4, "disagree": 0, "too_close_to_tell": 6}, "mean_difference": 0.04, "mean_absolute_difference_as_percent_of_the_mean_size": 2.2, "mean_absolute_difference_in_changes_between_members_as_percent_of_their_mean_size": 3.9}, "BEEF-vdW against rev-vdW-DF2": {"on_each_member's_sign": {"agree": 5, "disagree": 0}, "on_each_pair's_order": {"agree": 4, "disagree": 0, "too_close_to_tell": 6}, "mean_difference": 0.18, "mean_absolute_difference_as_percent_of_the_mean_size": 9.9, "mean_absolute_difference_in_changes_between_members_as_percent_of_their_mean_size": 5.7}}}]}